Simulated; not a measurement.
{"formula": "La3GdHf4O14", "space_group": "R-3m", "property": "refractive index and optical absorption", "method": {"name": "r²SCAN by independent particles, moved to HSE06's gap, without excitons, local fields, phonons or spin–orbit coupling", "program": "dft", "known_error": "We have no test on magnets, and in our tests on 54 other crystals with direct gaps over 1.2 eV, it missed the refractive index measured below the gap by 3% on average."}, "notes": ["In a magnet one shift for all transitions is crude, and those within an ion's own shell, which colour many such crystals, are missing. r²SCAN misplaces the f levels of La and Gd, so the transitions from or to them are unreliable.", "Spin–orbit coupling, which is left out, narrows the band gap by an estimated 0.15 eV, and may move the onsets by as much.", "Coordinates of k are in the reciprocal axes of the conventional cell.", "The remaining notes are on the crystal's structure and ground state.", "The gap in r²SCAN is typically 20 to 30% too narrow, by our tests.", "With spin–orbit coupling a gap in r²SCAN is usually too narrow, so it needn't be nearer the real one than the gap without.", "r²SCAN can choose the wrong magnetic order, or give one to a crystal that really has none."], "caution": "The crystal's structure or ground state is in some doubt; see the notes after the results.", "values": {"refractive_index_at_long_wavelengths": 1.99, "electronic_permittivity": 3.96, "refractive_index_at_589_nm": 2.02, "birefringence_at_long_wavelengths": 0.003, "birefringence_at_589_nm": 0.003, "abbe_number": 48, "onset_of_direct_absorption_at_1_per_μm_eV": 5.93, "onset_above_band_gap_eV": 0.24, "onset_of_direct_absorption_at_10_per_μm_eV": 6.84, "direct_absorption_at_589_nm_per_μm": 0, "efficiency_of_an_ideal_solar_cell_0.5_μm_thick_by_direct_absorption_percent": 0.0}, "structure": {"cell": {"a": 7.577, "c": 18.561}, "sites": [["La", "9d", 0.5, 0, 0.5], ["Gd", "3a", 0, 0, 0], ["Hf", "3b", 0, 0, 0.5], ["Hf", "9e", 0.5, 0, 0], ["O", "6c", 0, 0, 0.1206], ["O", "18h", 0.1374, 0.8626, 0.4437], ["O", "18h", 0.1385, 0.8615, 0.6929]], "relaxed_in": "r²SCAN", "starting_structure": "a guess, made by putting other elements into another crystal's structure, and relaxing or resizing it with learned potentials"}, "ground_state": {"method": "r²SCAN", "program": "dft", "energy_above_hull_meV_per_atom": 1, "magnetic_order": "ferromagnetic", "kind_of_order_is_decided_in_this_method": false}, "notes_on_the_results": {"notes": ["Every transition is moved up by 1.33 eV, which makes the least direct gap 5.69 eV, as in HSE06. That is also its band gap.", "The transition across r²SCAN's least direct gap, at the zone-boundary point k = (0, 0.5, 1), is forbidden or nearly so: its Kane energy 2|p|²/m is under 0.01 eV. The first transition at that point whose mean Kane energy is 1 eV or more lies 1.36 eV higher.", "Some polarisation reaches 1 per μm at 5.88 eV, and at 6.16 eV all of them do, a spread of 0.28 eV. By axis, it is first reached at 5.88 eV across c and 6.16 eV along c.", "Up to 13 eV, the mean ε₂, smoothed by 0.1 eV, has peaks of 6.6 at 8.5 eV and 6.5 at 10.2 eV.", "The onsets share the error of HSE06's gap. In our tests on crystals other than halides to which it gave 4 to 6 eV, HSE06 missed 14 measured band gaps by 0.4 eV on average, nearly always too narrow, and 28 edges of absorption by as much, either way.", "The remaining notes are on the crystal's structure and ground state.", "The magnetic order is undecided, since the lowest states are too close to rank with confidence. The spins lie 7.6 Å or more apart and hardly couple, so they would be paramagnetic at all but the lowest temperatures."]}, "run_times": {"this_property": ["HSE06 single point with band energies (22 atoms, 16 k-points, bands at 2 k-points, spin-polarised): 52 s on 16 vCPUs (Intel Xeon).", "r²SCAN single point with independent-particle optics (22 atoms, 128 k-points, 257 bands, k·p interpolation between the k-points, spin-polarised): 1.7 min on 16 vCPUs (Intel Xeon).", "r²SCAN single point with independent-particle optics (22 atoms, 128 k-points, 1 k-point for the optics, 107 empty bands, spin-polarised): 53 s on 16 vCPUs (Intel Xeon).", "Together these used 55 vCPU-minutes."]}}